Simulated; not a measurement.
{"material": "I4/mmm TiAl₃(101) on Ia-3 La₂O₃(110)", "family": "metals on semiconductors and insulators", "design": {"substrate": "La2O3 Ia-3", "film": "TiAl3", "fit": 1}, "method": "One abrupt interface between two stoichiometric slabs in vacuum, at 0 K, with the film strained to the substrate. Indices are on the axes of each space group's standard setting. Each crystal was relaxed beforehand in r²SCAN+rVV10 in VASP. The learned potential PET-MAD ranked its faces and endings, and with D3 chose the arrangement, and but for magnetic metals and some other magnets set the film's thinning and inner displacements and each slab's far face, which DFT holds as they are. r²SCAN+rVV10 in our DFT code (PAW, 480 eV, dipole correction) relaxed up to 6 Å on each side of the interface, and the same atoms of each slab alone, for up to three pairs of endings. The values are those of the pair with the highest work of separation less the cost of its two cuts, which is the potential's less what the bare slabs gain in DFT. Band edges are those of the unstrained bulk crystals in HSE06, plus any spin–orbit shift from r²SCAN in VASP, lined up by the atoms' potentials in each slab's middle, and followed to the interface along any field there.", "check_against_measurements": {"summary": "The barriers were compared with published measurements on 249 pairs, whatever face was measured and with a pair's two barriers related by its measured gap, and were 0.45 eV off for electrons and 0.53 for holes (root mean square), with the largest misses on wide gaps. Their differences between two substrates under one metal beat predicting none, though for electrons only narrowly without the gaps of over 5 eV, but those between two metals on one substrate didn't: they were 0.44 eV off against 0.38, though 70% of those measured at 0.2 eV or more had the right sign. The works were compared with those of 62 pairs, mostly from liquid drops on ceramics or glass and then raised by 28% (the median by which the solid metals' calculated surface energies exceed their liquids' measured surface tensions), and were 0.76 J/m² too high on average, most of all on nitrides, SiC and diamond, and their differences were worse than predicting none (1.04 against 0.54 J/m²). The dipole is unchecked. Where two metals' barriers were calculated to differ by 0.65 eV or more, the measured difference was typically a third of that, so a ranking of metals is the calculation's, and may not hold in real contacts. The 25 electron barriers that were calculated at 0.6 eV or less, with 1.5 eV or more for holes, were 0.5 eV too low on average. About a fifth of the library was added after this comparison: most of its magnets, ordered alloys and semimetals, every crystal of over 24 atoms, and those with Pr, Nd or a noble gas. Eleven electron barriers with those metals, seven of them Cr's, were then 0.77 eV off, or 0.43 without Cr on BN, which was 2.2 eV too low. Three more were stopped unfinished.", "properties": {"electron barrier": {"bar": "missed, with an error in a change of substrate of 0.63 eV, against a bar of 0.40 and 1.31 for predicting no change", "least_change_taken_as_resolved": "0.65 eV"}, "hole barrier": {"bar": "missed, with an error in a change of substrate of 0.80 eV, against a bar of 0.40 and 1.71 for predicting no change", "least_change_taken_as_resolved": "0.8 eV"}}, "failed": {"a barrier's change between two metals on one substrate": "an error of 0.44 eV, against a bar of 0.40 and 0.38 for predicting no change", "work of separation": "an error in a change of 1.04 J/m², against a bar of 0.45 and 0.54 for predicting no change"}}, "known_limit": "Against measurements of liquid metals on crystals with a gap, this method's works of separation did worse than predicting no change. They are those of ideal, clean faces, and can be many times the measured ones, above all on diamond, SiC and nitrides.", "warnings": ["Only those faces of La₂O₃ that have small cells were tried, so it may have one of lower energy.", "Nothing tests how far the two crystals would react in time, or whether this interface could be grown. Other faces, endings or oxygen contents can give very different values."], "caution": "Some of these results are doubtful; see the notes after them.", "substrate": {"formula": "La2O3", "space_group": "Ia-3", "lattice_lengths_A": [11.335, 11.335, 11.335], "face": "(110)", "cells_in_the_ending": 1, "outer_planes_before_relaxing": "La₃O₄, LaO₂ at 0.4 Å, LaO₃ at 2.0 Å, La₃O₃ at 2.4 Å", "on_the_relaxed_bare_face": "each element's outermost atom lies at a depth of 0.0 Å for La and 0.0 Å for O", "hse06_gap_eV": 4.91, "r2scan_rvv10_gap_without_spin_orbit_coupling_eV": 3.78, "spin_orbit_coupling_included": true, "bare_ionisation_energy_eV": 5.04, "bare_electron_affinity_eV": 0.13}, "film": {"formula": "TiAl3", "space_group": "I4/mmm", "lattice_lengths_A": [3.816, 3.816, 8.548], "face": "(101)", "cells_in_the_ending": 1, "outer_planes_before_relaxing": "Al, Ti at 0.9 Å, Al at 1.7 Å, Al at 2.6 Å", "on_the_relaxed_bare_face": "each element's outermost atom lies at a depth of 0.0 Å for Al and 0.7 Å for Ti", "note": "The lattice lengths are the unstrained crystal's, and the bare levels the strained film's.", "bare_work_function_eV": 4.48}, "fit": "10 cells of TiAl₃(101) on 2 of La₂O₃(110), with [11-1] along [1-1-1], in 181.7 Å² and 360 atoms; the film is strained by +5.0% and −3.1% in the plane and −0.6% along its normal", "values": {"electron_barrier_eV": 0.97, "hole_barrier_eV": 3.94, "work_of_separation_J_per_m2": 1.37, "shortest_distance_across_A": 1.76, "interface_dipole_eV": 3.37}, "standard_errors": {"work_of_separation_J_per_m2": 0.02, "electron_barrier_eV": 0.06, "hole_barrier_eV": 0.06, "interface_dipole_eV": 0.25}, "definitions": {"electron_barrier_eV": "The substrate's conduction edge less the Fermi level.", "hole_barrier_eV": "The Fermi level less the substrate's valence edge.", "work_of_separation_J_per_m2": "The energy to part the interface into two relaxed slabs, with the film still strained.", "shortest_distance_across_A": "The shortest distance between an atom of the substrate and one of the film.", "interface_dipole_eV": "How far joining raises the film's levels against the substrate's, from where a common vacuum level puts them.", "standard_errors": "Rough allowances for tied endings, a field in a slab, charge in r²SCAN's bands or a semimetal's gap on the k-mesh. They aren't statistical, and leave out the method's own error."}, "search": ["the learned potential PET-MAD, with D3's dispersion, relaxed 64 placings of 4 pairs of endings, and has a work of separation of 1.35 J/m² for this one", "La₂O₃ ends, before relaxing and in one cell of its face, in La₃O₄, LaO₂ at 0.4 Å, LaO₃ at 2.0 Å, La₃O₃ at 2.4 Å", "TiAl₃ ends, before relaxing and in one cell of its face, in Al, Ti at 0.9 Å, Al at 1.7 Å, Al at 2.6 Å"], "other_endings": ["in the same DFT with TiAl₃ ending in Al, Al at 0.9 Å, Ti at 1.7 Å, Al at 2.6 Å, which ranks 0.01 J/m² behind: electron barrier 1.09 eV, hole barrier 3.82 eV, dipole +2.92 eV and work of separation 1.37 J/m², with a bare work function of 4.14 eV for TiAl₃ and Al–O nearest across (its joined cell's furthest atom, of Al, moved 3.13 Å; less sure, for a rearranged joined cell)", "in the same DFT with La₂O₃ ending in LaO₃, La₃O₃ at 0.4 Å, La₃O₄ at 2.2 Å, LaO₂ at 2.5 Å and TiAl₃ ending in Al, Al at 0.9 Å, Ti at 1.7 Å, Al at 2.6 Å, which ranks 0.04 J/m² behind: electron barrier 1.01 eV, hole barrier 3.90 eV, dipole +2.88 eV and work of separation 1.34 J/m², with a bare ionisation energy of 5.17 eV for La₂O₃, a bare work function of 4.14 eV for TiAl₃ and Al–O nearest across (its joined cell's furthest atom, of Al, moved 3.53 Å; less sure, for a rearranged joined cell)", "another pair of endings ties with the first, in this ranking or in the potential's alone, so its values could have come first"], "bonding": "shortest distance across 1.76 Å (Al–O, the film's atom first); contacts within 1.17 times their covalent radii and 0.7 Å of both atoms' shortest: Al–O 3.9 per nm² at 1.76–2.01 Å, Ti–O 2.2 per nm² at 1.87–1.92 Å, Al–La 4.4 per nm² at 2.97–3.74 Å, Ti–La 2.2 per nm² at 3.21–3.64 Å", "structure": {"cell_A": [[9.816, 0.0, 0.0], [3.272, 18.51, 0.0], [0.0, 0.0, 46.08]], "symbols": "O La O O La La O O La O La O O O La La O O O La O La O O La La O O La O La O O O La La O O O La O La O O La La O O La O La O O O La La O O O La O La O O La La O O La O La O O O La La O O O La O La O O La La O O La O La O O O La La O O O La O La O O La La O O La O La O O O La La O O O La O La O O La La O O La O La O O O La La O O O La O La O O La La O O La O La O O O La La O O O La O La O O La La O O La O La O O O La La O O O La O La O O La La O O La O La O O O La La O O O La Al Al Ti Al Al Al Ti Al Al Al Ti Al Al Al Ti Al Al Al Ti Al Al Al Ti Al Al Al Ti Al Al Al Ti Al Al Al Ti Al Al Al Ti Al Al Al Ti Al Al Al Ti Al Al Al Ti Al Al Al Ti Al Al Al Ti Al Al Al Ti Al Al Al Ti Al Al Al Ti Al Al Al Ti Al Al Al Ti Al Al Al Ti Al Al Al Ti Al Al Al Ti Al Al Al Ti Al Al Al Ti Al Al Al Ti Al Al Al Ti Al Al Al Ti Al Al Al Ti Al Al Al Ti Al Al Al Ti Al Al Al Ti Al Al Al Ti Al Al Al Ti Al Al Al Ti Al Al Al Ti Al Al Al Ti Al Al Al Ti Al Al Al Ti Al Al Al Ti Al", "substrate_atoms": 200, "positions_from_the_learned_potential_A": [[0.89, 4.56, 6.69], [4.71, 0.27, 6.75], [4.1, 2.51, 6.76], [7.11, 6.4, 6.89], [1.66, 2.4, 6.98], [4.95, 6.99, 6.95], [2.65, 7.5, 6.97], [9.16, 2.12, 7.23], [8.45, 4.48, 7.14], [2.57, 0.05, 7.3], [1.82, 5.77, 8.47], [5.63, 8.33, 8.64], [5.63, 0.94, 8.72], [4.32, 5.66, 8.68], [4.75, 3.27, 8.86], [8.02, 7.83, 8.76], [7.13, 3.61, 8.95], [2.26, 3.37, 9.0], [9.27, 5.78, 8.95], [8.03, 1.32, 9.07], [9.03, 9.17, 10.55], [4.72, 7.08, 10.65], [2.24, 6.9, 10.61], [9.28, 2.46, 10.77], [8.2, 4.64, 10.85], [4.9, 0.01, 10.85], [7.09, 6.81, 10.9], [4.31, 2.36, 11.06], [1.83, 2.19, 11.06], [7.34, 0.05, 11.15], [8.37, 7.97, 12.6], [7.1, 3.46, 12.68], [4.31, 5.95, 12.69], [9.27, 5.64, 12.76], [1.82, 6.05, 12.83], [8.37, 1.42, 12.83], [2.23, 3.67, 12.9], [10.71, 8.36, 12.98], [0.9, 0.9, 12.99], [4.72, 3.6, 13.06], [4.17, 9.25, 14.54], [7.99, 4.76, 14.61], [7.33, 7.17, 14.63], [4.06, 2.02, 14.75], [4.91, 6.94, 14.84], [1.64, 2.31, 14.84], [9.03, 2.61, 14.93], [2.49, 6.72, 15.05], [1.82, 9.12, 15.06], [5.65, 4.64, 15.14], [8.37, 1.02, 16.61], [2.38, 3.73, 16.68], [8.92, 5.52, 16.7], [1.04, 0.95, 16.77], [7.99, 7.83, 16.84], [4.72, 3.21, 16.84], [10.37, 8.24, 16.91], [5.5, 7.94, 16.98], [5.99, 1.17, 17.0], [1.45, 5.92, 17.07], [5.76, 4.56, 18.54], [1.45, 2.45, 18.62], [8.77, 2.27, 18.63], [2.72, 7.07, 18.75], [4.91, 0.0, 18.84], [8.18, 4.63, 18.84], [3.82, 2.18, 18.93], [7.59, 6.98, 19.05], [5.09, 6.81, 19.07], [10.6, 4.7, 19.14], [5.07, 3.36, 20.62], [10.35, 8.13, 20.76], [1.07, 1.38, 20.78], [5.97, 1.02, 20.78], [8.32, 1.44, 20.83], [1.77, 6.06, 20.8], [5.52, 8.26, 20.79], [7.44, 3.78, 21.11], [4.11, 5.51, 20.96], [7.97, 8.21, 21.08], [0.87, 4.63, 22.48], [4.75, 0.07, 22.56], [4.04, 2.42, 22.63], [7.32, 6.69, 22.92], [1.63, 2.32, 22.85], [4.83, 6.95, 22.73], [2.43, 7.16, 22.98], [9.05, 2.03, 22.99], [8.36, 4.55, 23.2], [2.38, 0.04, 23.16], [2.01, 5.42, 24.55], [5.4, 9.03, 23.56], [6.35, 0.65, 24.64], [4.46, 5.04, 24.34], [4.89, 2.68, 24.83], [7.31, 8.47, 24.72], [7.11, 3.37, 25.34], [2.68, 3.07, 25.45], [9.89, 3.94, 24.94], [8.6, 1.5, 25.16], [7.43, 13.82, 6.69], [11.26, 9.53, 6.75], [10.64, 11.76, 6.76], [3.84, 15.66, 6.89], [8.21, 11.65, 6.98], [11.49, 16.24, 6.95], [9.2, 16.76, 6.97], [5.88, 11.38, 7.23], [5.18, 13.73, 7.14], [9.11, 9.3, 7.3], [8.36, 15.03, 8.47], [12.17, 17.59, 8.64], [2.36, 10.19, 8.72], [10.87, 14.92, 8.68], [11.3, 12.53, 8.86], [4.75, 17.08, 8.76], [3.86, 12.87, 8.95], [8.81, 12.62, 9.0], [5.99, 15.03, 8.95], [4.76, 10.57, 9.07], [5.76, 18.42, 10.55], [11.27, 16.34, 10.65], [8.78, 16.16, 10.61], [6.01, 11.71, 10.77], [4.93, 13.89, 10.85], [11.44, 9.26, 10.85], [3.82, 16.07, 10.9], [10.86, 11.61, 11.06], [8.37, 11.44, 11.06], [4.07, 9.31, 11.15], [5.09, 17.22, 12.6], [3.82, 12.71, 12.68], [10.86, 15.2, 12.69], [5.99, 14.9, 12.76], [8.37, 15.3, 12.83], [5.09, 10.68, 12.83], [8.77, 12.93, 12.9], [7.44, 17.62, 12.98], [7.44, 10.16, 12.99], [11.27, 12.86, 13.06], [10.71, 18.5, 14.54], [4.72, 14.01, 14.61], [4.06, 16.42, 14.63], [10.6, 11.27, 14.75], [11.45, 16.2, 14.84], [8.18, 11.57, 14.84], [5.76, 11.86, 14.93], [9.03, 15.97, 15.05], [8.37, 18.38, 15.06], [12.19, 13.89, 15.14], [5.09, 10.28, 16.61], [8.92, 12.98, 16.68], [5.65, 14.77, 16.7], [7.59, 10.21, 16.77], [4.72, 17.09, 16.84], [11.27, 12.46, 16.84], [7.1, 17.5, 16.91], [12.05, 17.19, 16.98], [2.72, 10.42, 17.0], [7.99, 15.17, 17.07], [2.49, 13.81, 18.54], [7.99, 11.7, 18.62], [5.5, 11.53, 18.63], [9.26, 16.33, 18.75], [11.45, 9.25, 18.84], [4.91, 13.88, 18.84], [10.37, 11.44, 18.93], [4.31, 16.24, 19.05], [11.64, 16.06, 19.07], [7.33, 13.95, 19.14], [11.63, 12.58, 20.64], [7.11, 17.33, 20.73], [7.55, 10.58, 20.75], [2.67, 10.25, 20.91], [5.05, 10.63, 20.81], [8.42, 15.27, 20.81], [12.04, 17.59, 20.94], [4.12, 13.01, 20.89], [10.8, 14.84, 21.1], [4.71, 17.55, 21.0], [7.57, 13.99, 22.64], [11.16, 9.33, 22.73], [10.43, 11.76, 22.59], [4.01, 16.12, 22.78], [8.06, 11.61, 22.8], [11.45, 16.26, 22.9], [9.11, 16.54, 22.82], [5.76, 11.71, 22.8], [5.04, 13.94, 22.86], [8.82, 9.31, 23.13], [8.29, 15.22, 24.57], [12.35, 17.61, 25.33], [2.18, 10.43, 25.01], [10.68, 14.92, 24.78], [11.01, 12.56, 24.72], [4.83, 17.11, 24.79], [3.41, 12.96, 24.17], [8.42, 12.96, 25.63], [5.91, 15.03, 24.92], [4.5, 10.86, 24.55], [8.92, 9.84, 39.39], [6.73, 11.08, 38.66], [5.7, 8.44, 37.82], [8.16, 9.5, 36.89], [5.74, 10.59, 36.07], [8.23, 11.68, 35.21], [7.1, 9.04, 34.36], [9.58, 10.1, 33.49], [7.16, 11.2, 32.63], [6.04, 8.59, 31.84], [8.52, 9.63, 30.94], [6.1, 10.66, 30.1], [8.54, 11.69, 29.14], [7.49, 9.08, 28.31], [6.43, 6.56, 27.73], [7.64, 11.31, 26.43], [2.7, 13.55, 39.39], [10.33, 14.78, 38.66], [9.3, 12.14, 37.82], [11.76, 13.21, 36.89], [9.34, 14.29, 36.07], [11.83, 15.38, 35.21], [10.7, 12.74, 34.36], [3.36, 13.8, 33.49], [10.76, 14.9, 32.63], [9.63, 12.27, 31.76], [12.08, 13.3, 30.88], [9.66, 14.34, 29.99], [12.12, 15.41, 29.16], [10.99, 12.72, 28.18], [9.9, 9.96, 27.53], [11.04, 14.98, 26.6], [4.01, 9.84, 39.39], [11.64, 11.08, 38.66], [10.61, 8.44, 37.82], [3.25, 9.5, 36.89], [10.65, 10.59, 36.07], [3.32, 11.68, 35.21], [2.19, 9.04, 34.36], [4.67, 10.1, 33.49], [2.25, 11.2, 32.63], [10.96, 8.58, 31.81], [3.61, 9.63, 30.97], [10.97, 10.66, 30.06], [3.67, 11.73, 29.25], [2.52, 8.98, 28.52], [1.52, 6.48, 27.68], [2.58, 10.79, 26.81], [7.61, 13.55, 39.39], [5.42, 14.78, 38.66], [4.39, 12.14, 37.82], [6.85, 13.21, 36.89], [4.43, 14.29, 36.07], [6.92, 15.38, 35.21], [5.79, 12.74, 34.36], [8.27, 13.8, 33.49], [5.85, 14.9, 32.63], [4.72, 12.26, 31.79], [7.2, 13.3, 30.89], [4.74, 14.32, 30.03], [7.25, 15.43, 29.21], [6.09, 12.74, 28.28], [5.08, 10.16, 27.63], [6.06, 14.88, 26.73], [11.21, 17.25, 39.39], [9.02, 18.48, 38.66], [7.99, 15.84, 37.82], [10.45, 16.91, 36.89], [8.03, 18.0, 36.07], [7.25, 0.57, 35.21], [9.39, 16.44, 34.36], [11.87, 17.5, 33.49], [6.18, 0.09, 32.63], [8.33, 15.98, 31.74], [10.77, 17.08, 30.79], [8.37, 18.07, 29.97], [7.41, 0.71, 28.74], [9.61, 16.49, 28.13], [8.52, 13.73, 27.43], [9.19, 18.4, 26.23], [1.72, 2.44, 39.39], [9.35, 3.68, 38.66], [8.32, 1.03, 37.82], [0.96, 2.1, 36.89], [8.35, 3.19, 36.07], [1.03, 4.28, 35.21], [9.72, 1.63, 34.36], [2.38, 2.7, 33.49], [9.78, 3.79, 32.63], [8.62, 1.13, 31.71], [1.25, 2.22, 30.88], [8.6, 3.31, 30.14], [1.37, 4.37, 29.27], [9.73, 2.12, 28.19], [12.14, 17.42, 27.23], [9.93, 4.28, 26.69], [6.3, 17.25, 39.39], [4.12, 18.48, 38.66], [3.08, 15.84, 37.82], [5.54, 16.91, 36.89], [12.94, 18.0, 36.07], [2.34, 0.57, 35.21], [4.48, 16.44, 34.36], [6.96, 17.5, 33.49], [1.27, 0.09, 32.63], [3.4, 16.0, 31.7], [5.87, 17.03, 30.86], [3.41, 18.14, 29.89], [2.89, 0.83, 29.36], [4.69, 16.37, 28.29], [3.6, 13.72, 27.46], [1.41, 0.29, 27.36], [6.63, 2.44, 39.39], [4.44, 3.68, 38.66], [3.41, 1.03, 37.82], [5.87, 2.1, 36.89], [3.45, 3.19, 36.07], [5.94, 4.28, 35.21], [4.81, 1.63, 34.36], [7.29, 2.7, 33.49], [4.87, 3.79, 32.63], [3.75, 1.17, 31.81], [6.19, 2.19, 30.86], [3.77, 3.3, 30.04], [6.23, 4.47, 29.41], [5.05, 1.88, 28.11], [7.09, 17.56, 27.56], [5.13, 5.68, 25.84], [10.23, 6.14, 39.39], [8.04, 7.38, 38.66], [7.01, 4.74, 37.82], [9.47, 5.8, 36.89], [7.05, 6.89, 36.07], [9.54, 7.98, 35.21], [8.41, 5.33, 34.36], [10.89, 6.4, 33.49], [8.47, 7.49, 32.63], [7.34, 4.89, 31.85], [9.84, 5.91, 31.01], [7.39, 7.05, 30.19], [9.88, 8.0, 29.32], [8.73, 5.48, 28.6], [7.22, 3.56, 27.23], [9.08, 7.25, 26.78], [5.32, 6.14, 39.39], [3.13, 7.38, 38.66], [2.1, 4.74, 37.82], [4.56, 5.8, 36.89], [2.14, 6.89, 36.07], [4.63, 7.98, 35.21], [3.5, 5.33, 34.36], [5.98, 6.4, 33.49], [3.56, 7.49, 32.63], [2.44, 4.83, 31.82], [4.9, 5.94, 30.99], [2.51, 6.92, 30.16], [4.98, 8.08, 29.31], [3.93, 5.43, 28.31], [2.53, 2.87, 27.3], [3.99, 7.84, 26.68]], "relaxed_positions_A": [[0.89, 4.56, 6.69], [4.71, 0.27, 6.75], [4.1, 2.51, 6.76], [7.11, 6.4, 6.89], [1.66, 2.4, 6.98], [4.95, 6.99, 6.95], [2.65, 7.5, 6.97], [9.16, 2.12, 7.23], [8.45, 4.48, 7.14], [2.57, 0.05, 7.3], [1.82, 5.77, 8.47], [5.63, 8.33, 8.64], [5.63, 0.94, 8.72], [4.32, 5.66, 8.68], [4.75, 3.27, 8.86], [8.02, 7.83, 8.76], [7.13, 3.61, 8.95], [2.26, 3.37, 9.0], [9.27, 5.78, 8.95], [8.03, 1.32, 9.07], [9.03, 9.17, 10.55], [4.72, 7.08, 10.65], [2.24, 6.9, 10.61], [9.28, 2.46, 10.77], [8.2, 4.64, 10.85], [4.9, 0.01, 10.85], [7.09, 6.81, 10.9], [4.31, 2.36, 11.06], [1.83, 2.19, 11.06], [7.34, 0.05, 11.15], [8.37, 7.97, 12.6], [7.1, 3.46, 12.68], [4.31, 5.95, 12.69], [9.27, 5.64, 12.76], [1.82, 6.05, 12.83], [8.37, 1.42, 12.83], [2.23, 3.67, 12.9], [10.71, 8.36, 12.98], [0.9, 0.9, 12.99], [4.72, 3.6, 13.06], [4.17, 9.25, 14.54], [7.99, 4.76, 14.61], [7.33, 7.17, 14.63], [4.06, 2.02, 14.75], [4.91, 6.94, 14.84], [1.64, 2.31, 14.84], [9.03, 2.61, 14.93], [2.49, 6.72, 15.05], [1.82, 9.12, 15.06], [5.65, 4.64, 15.14], [8.37, 1.02, 16.61], [2.38, 3.73, 16.68], [8.92, 5.52, 16.7], [1.04, 0.95, 16.77], [7.99, 7.83, 16.84], [4.72, 3.21, 16.84], [10.37, 8.24, 16.91], [5.5, 7.94, 16.98], [5.99, 1.17, 17.0], [1.45, 5.92, 17.07], [5.76, 4.56, 18.54], [1.45, 2.45, 18.62], [8.77, 2.27, 18.63], [2.72, 7.07, 18.75], [4.91, 0.0, 18.84], [8.18, 4.63, 18.84], [3.82, 2.18, 18.93], [7.59, 6.98, 19.05], [5.09, 6.81, 19.07], [10.6, 4.7, 19.14], [5.07, 3.36, 20.64], [10.35, 8.14, 20.73], [1.07, 1.43, 20.78], [5.97, 1.03, 20.77], [8.33, 1.46, 20.86], [1.77, 6.08, 20.83], [5.51, 8.29, 20.74], [7.43, 3.78, 21.11], [4.11, 5.52, 20.96], [7.97, 8.24, 21.08], [0.8, 4.68, 22.49], [4.74, 0.1, 22.6], [4.05, 2.45, 22.67], [7.33, 6.7, 22.85], [1.62, 2.36, 22.93], [4.84, 7.0, 22.71], [2.45, 7.19, 22.94], [9.03, 2.01, 23.02], [8.34, 4.57, 23.24], [2.33, 0.08, 23.15], [2.0, 5.46, 24.57], [5.48, 9.09, 23.47], [6.31, 0.69, 24.63], [4.45, 5.11, 24.33], [4.91, 2.77, 24.9], [7.37, 8.47, 24.72], [7.11, 3.34, 25.52], [2.67, 3.12, 25.45], [9.87, 3.89, 24.95], [8.6, 1.51, 25.18], [7.43, 13.82, 6.69], [11.26, 9.53, 6.75], [10.64, 11.76, 6.76], [3.84, 15.66, 6.89], [8.21, 11.65, 6.98], [11.49, 16.24, 6.95], [9.2, 16.76, 6.97], [5.88, 11.38, 7.23], [5.18, 13.73, 7.14], [9.11, 9.3, 7.3], [8.36, 15.03, 8.47], [12.17, 17.59, 8.64], [2.36, 10.19, 8.72], [10.87, 14.92, 8.68], [11.3, 12.53, 8.86], [4.75, 17.08, 8.76], [3.86, 12.87, 8.95], [8.81, 12.62, 9.0], [5.99, 15.03, 8.95], [4.76, 10.57, 9.07], [5.76, 18.42, 10.55], [11.27, 16.34, 10.65], [8.78, 16.16, 10.61], [6.01, 11.71, 10.77], [4.93, 13.89, 10.85], [11.44, 9.26, 10.85], [3.82, 16.07, 10.9], [10.86, 11.61, 11.06], [8.37, 11.44, 11.06], [4.07, 9.31, 11.15], [5.09, 17.22, 12.6], [3.82, 12.71, 12.68], [10.86, 15.2, 12.69], [5.99, 14.9, 12.76], [8.37, 15.3, 12.83], [5.09, 10.68, 12.83], [8.77, 12.93, 12.9], [7.44, 17.62, 12.98], [7.44, 10.16, 12.99], [11.27, 12.86, 13.06], [10.71, 18.5, 14.54], [4.72, 14.01, 14.61], [4.06, 16.42, 14.63], [10.6, 11.27, 14.75], [11.45, 16.2, 14.84], [8.18, 11.57, 14.84], [5.76, 11.86, 14.93], [9.03, 15.97, 15.05], [8.37, 18.38, 15.06], [12.19, 13.89, 15.14], [5.09, 10.28, 16.61], [8.92, 12.98, 16.68], [5.65, 14.77, 16.7], [7.59, 10.21, 16.77], [4.72, 17.09, 16.84], [11.27, 12.46, 16.84], [7.1, 17.5, 16.91], [12.05, 17.19, 16.98], [2.72, 10.42, 17.0], [7.99, 15.17, 17.07], [2.49, 13.81, 18.54], [7.99, 11.7, 18.62], [5.5, 11.53, 18.63], [9.26, 16.33, 18.75], [11.45, 9.25, 18.84], [4.91, 13.88, 18.84], [10.37, 11.44, 18.93], [4.31, 16.24, 19.05], [11.64, 16.06, 19.07], [7.33, 13.95, 19.14], [11.65, 12.58, 20.68], [7.1, 17.35, 20.73], [7.56, 10.61, 20.74], [2.68, 10.26, 20.91], [5.07, 10.64, 20.86], [8.43, 15.3, 20.84], [12.04, 17.61, 20.93], [4.13, 13.02, 20.88], [10.81, 14.85, 21.12], [4.7, 17.59, 21.04], [7.58, 14.03, 22.65], [11.17, 9.33, 22.77], [10.45, 11.77, 22.61], [4.02, 16.14, 22.79], [8.08, 11.61, 22.83], [11.46, 16.3, 22.94], [9.11, 16.57, 22.84], [5.78, 11.76, 22.83], [5.05, 13.95, 22.89], [8.85, 9.31, 23.08], [8.31, 15.21, 24.6], [12.33, 17.57, 25.3], [2.2, 10.42, 25.02], [10.71, 14.94, 24.83], [11.03, 12.56, 24.74], [4.86, 17.13, 24.81], [3.39, 12.93, 24.1], [8.44, 12.96, 25.69], [5.9, 15.0, 24.94], [4.52, 10.86, 24.57], [8.91, 9.82, 39.46], [6.73, 11.06, 38.72], [5.69, 8.42, 37.89], [8.15, 9.48, 36.96], [5.73, 10.57, 36.14], [8.22, 11.66, 35.28], [7.09, 9.01, 34.42], [9.57, 10.08, 33.56], [7.15, 11.18, 32.7], [6.03, 8.56, 31.89], [8.51, 9.59, 30.97], [6.08, 10.63, 30.15], [8.51, 11.63, 29.14], [7.48, 9.07, 28.35], [6.44, 6.6, 27.7], [7.66, 11.25, 26.38], [2.69, 13.53, 39.46], [10.33, 14.76, 38.72], [9.29, 12.12, 37.89], [11.75, 13.18, 36.96], [9.33, 14.27, 36.14], [11.82, 15.36, 35.28], [10.69, 12.72, 34.42], [3.36, 13.78, 33.56], [10.75, 14.88, 32.7], [9.62, 12.25, 31.81], [12.08, 13.29, 30.91], [9.66, 14.34, 30.05], [12.14, 15.43, 29.19], [11.0, 12.68, 28.24], [9.89, 9.92, 27.53], [11.04, 14.95, 26.66], [4.0, 9.82, 39.46], [11.63, 11.06, 38.72], [10.6, 8.42, 37.89], [3.24, 9.48, 36.96], [10.64, 10.57, 36.14], [3.31, 11.66, 35.28], [2.18, 9.01, 34.42], [4.66, 10.08, 33.56], [2.24, 11.18, 32.7], [10.94, 8.54, 31.85], [3.6, 9.6, 31.02], [10.96, 10.65, 30.13], [3.66, 11.7, 29.29], [2.47, 8.97, 28.61], [1.52, 6.48, 27.66], [2.57, 10.72, 26.82], [7.6, 13.53, 39.46], [5.42, 14.76, 38.72], [4.38, 12.12, 37.89], [6.84, 13.18, 36.96], [4.42, 14.27, 36.14], [6.91, 15.36, 35.28], [5.78, 12.72, 34.42], [8.26, 13.78, 33.56], [5.84, 14.88, 32.7], [4.72, 12.25, 31.84], [7.19, 13.29, 30.92], [4.74, 14.3, 30.08], [7.27, 15.42, 29.23], [6.08, 12.71, 28.32], [5.08, 10.17, 27.65], [6.04, 14.85, 26.75], [11.2, 17.23, 39.46], [9.02, 18.46, 38.72], [7.98, 15.82, 37.89], [10.44, 16.89, 36.96], [8.02, 17.98, 36.14], [7.24, 0.55, 35.28], [9.38, 16.42, 34.42], [11.86, 17.48, 33.56], [6.17, 0.07, 32.7], [8.31, 15.96, 31.79], [10.77, 17.06, 30.84], [8.39, 18.09, 30.02], [7.48, 0.69, 28.84], [9.6, 16.51, 28.17], [8.52, 13.7, 27.46], [9.14, 18.41, 26.21], [1.71, 2.42, 39.46], [9.34, 3.66, 38.72], [8.31, 1.01, 37.89], [0.95, 2.08, 36.96], [8.35, 3.17, 36.14], [1.02, 4.26, 35.28], [9.71, 1.61, 34.42], [2.37, 2.68, 33.56], [9.77, 3.77, 32.7], [8.61, 1.1, 31.77], [1.26, 2.22, 30.93], [8.61, 3.28, 30.22], [1.4, 4.37, 29.29], [9.79, 2.15, 28.25], [12.13, 17.39, 27.17], [9.92, 4.28, 26.69], [6.29, 17.23, 39.46], [4.11, 18.46, 38.72], [3.07, 15.82, 37.89], [5.53, 16.89, 36.96], [12.93, 17.98, 36.14], [2.33, 0.55, 35.28], [4.48, 16.42, 34.42], [6.96, 17.48, 33.56], [1.26, 0.07, 32.7], [3.39, 15.97, 31.75], [5.87, 17.03, 30.87], [3.41, 18.13, 29.95], [2.91, 0.85, 29.38], [4.67, 16.35, 28.27], [3.6, 13.69, 27.52], [1.42, 0.29, 27.41], [6.62, 2.42, 39.46], [4.44, 3.66, 38.72], [3.4, 1.01, 37.89], [5.86, 2.08, 36.96], [3.44, 3.17, 36.14], [5.93, 4.26, 35.28], [4.8, 1.61, 34.42], [7.28, 2.68, 33.56], [4.86, 3.77, 32.7], [3.74, 1.16, 31.87], [6.18, 2.18, 30.9], [3.78, 3.31, 30.1], [6.22, 4.44, 29.38], [5.07, 1.84, 28.16], [7.08, 17.54, 27.59], [5.1, 5.84, 25.79], [10.22, 6.12, 39.46], [8.04, 7.36, 38.72], [7.0, 4.71, 37.89], [9.46, 5.78, 36.96], [7.04, 6.87, 36.14], [9.53, 7.96, 35.28], [8.4, 5.31, 34.42], [10.88, 6.38, 33.56], [8.46, 7.47, 32.7], [7.32, 4.87, 31.88], [9.83, 5.89, 31.06], [7.38, 7.02, 30.22], [9.85, 7.94, 29.31], [8.71, 5.42, 28.66], [7.35, 3.3, 27.41], [9.02, 7.13, 26.78], [5.31, 6.12, 39.46], [3.13, 7.36, 38.72], [2.09, 4.71, 37.89], [4.55, 5.78, 36.96], [2.13, 6.87, 36.14], [4.62, 7.96, 35.28], [3.49, 5.31, 34.42], [5.97, 6.38, 33.56], [3.55, 7.47, 32.7], [2.43, 4.81, 31.87], [4.89, 5.92, 31.01], [2.5, 6.88, 30.18], [4.95, 8.05, 29.31], [3.93, 5.43, 28.28], [2.53, 2.86, 27.3], [3.87, 7.9, 26.7]], "largest_force_eV_per_A": 0.047}, "notes_on_the_results": {"warnings": ["The joined cell has rearranged, moving an atom of O in La₂O₃ by 2.0 Å and an atom of Al in TiAl₃ by 2.1 Å, and another search could end elsewhere.", "The crystals have begun to react or mix, and the values include that. These atoms have lost at least half of their shortest bonds to their own crystal, and are bonded to the other: 1 Al of TiAl₃ (from Ti to O)."]}, "run_times": ["structure search with the learned potential PET-MAD and D3 (360 atoms): 1,983 s on 16 vCPUs (AMD EPYC).", "r²SCAN+rVV10 potentials and edges of a bulk crystal in our DFT code (40 atoms): 14 s on 16 vCPUs (AMD EPYC).", "HSE06 band edges of a bulk crystal in our DFT code (40 atoms): 18 s on 60 vCPUs (AMD EPYC).", "r²SCAN+rVV10 relaxation of a slab in our DFT code, 3 runs (360 atoms): 1,295 to 1,928 s each on 60 vCPUs (AMD EPYC, Intel Xeon).", "r²SCAN+rVV10 single point of a slab in our DFT code, 3 runs (360 atoms): 506 to 735 s each on 60 vCPUs (AMD EPYC, Intel Xeon).", "r²SCAN+rVV10 relaxation of a slab in our DFT code, 4 runs (160 to 200 atoms): 187 to 568 s each on 16 vCPUs (AMD EPYC).", "r²SCAN+rVV10 single point of a slab in our DFT code, 4 runs (160 to 200 atoms): 80 to 815 s each on 16 vCPUs (AMD EPYC, Intel Xeon).", "r²SCAN+rVV10 relaxation of a slab in our DFT code, with no result as it stopped with an error, 6 runs: 418 to 1,003 s each on 16 vCPUs (AMD EPYC, Intel Xeon)."]}